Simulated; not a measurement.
{"property": "local vibrational modes of a defect", "host": "monoclinic HfO₂", "formula": "HfO2", "defect": "C on a site of O paired with C on a site of O", "symbol": "C_O–C_O", "charge": "-1", "space_group_of_the_host": "P2_1/c", "series": ["Local modes of C on a site of O paired with another defect, in monoclinic HfO₂", "Local modes of C_O–C_O in monoclinic HfO₂, by charge", "Local modes of C_O–C_O(-1) across hosts"], "method": "Every value is calculated by DFT, and not measured, in the plane-wave PAW program VASP 6.6.1, and is in the meta-GGA r²SCAN unless it's under another method's name. The cell has 96 sites, on the lattice of r²SCAN in our DFT code, with one mean-value k-point, a cutoff of 500 eV and the PAW files C_GW_new, Hf_sv_GW and O_GW_new. Its charge has a uniform background, and its forces no correction for that. Each run began with a rough one in PBEsol, from neutral atoms, whose mismatch in charge can set off a BRMIX warning there. The form and spin that it starts from were the lowest at this charge in HSE06, in a search of many sites, shapes and spins in our DFT code, on an earlier build, in which this charge is stable for some Fermi levels. That leaves out states whose carrier spreads into the host's bands. Such a search misses a lower form in about 4% of cases. r²SCAN relaxed that start, and moved each light atom (C#2 and C#1) by ±0.02 Å along three axes. The other force constants began as the perfect supercell's in r²SCAN, with guessed springs for new bonds. Those that a local mode needs were then calculated, by further moves along it, until at least 95% of it lay along calculated moves. That analysis is by our own code. To compare methods, the screened hybrid HSE06 and the GGAs PBEsol and RPBE were each set to relax the defect in that cell, and to move it there along the highest of those modes, up to three (only the highest of a degenerate set), allowing for a small change in their shape. All keep that one lattice. Each method's own would change its values. There is no dispersion term, spin–orbit coupling, temperature or zero-point expansion of the lattice.", "lab_check": "For modes of heavier atoms, r²SCAN passed a check against 45 measured lines in semiconductors, with none in an oxide. It found no mode for one. Its harmonic values of the rest were 2.0% off on average and 9% at worst, and its changes between defects in one host were 8% off, with the right sign in 269 of the 270 that were over 3%. HSE06 was about 2% off, and PBEsol and RPBE 3 to 4% too low. Over both H and heavier atoms, 45 isotope shifts were 4.6% off. Most of the measured lines were read in abstracts, reviews and tables, and no mode in a gap of the host's bands was among them.", "known_error": "In 95 defects in oxides, nitrides and other crystals with wide gaps, a cell of about twice this size changed local modes by 0.5% on average and 2.6% at most, but for one that relaxed otherwise. A 2×2×2 k-mesh changed those of about 120 defects by 0.2% on average and 3% at most. Harder PAW files at 950 eV changed 115 defects' modes by 0.5% on average and 7% at most. Moving every atom changed three defects' by at most 0.2%. A mode near a band's edge can count as local in one cell and not in another, and one can be missed if it's weakly localised, above all in a gap, or if it lies mostly on a displaced neighbour. Under 1,000 cm⁻¹ HSE06's values, which come from its forces, are now and then rough. ", "definitions": "A local mode here lies outside the perfect crystal's phonon bands (over 1% above their top, or in a gap and 2.5% clear of them), and has at least 30% of its kinetic energy on the light atoms and their neighbours. The defect's other atoms may have modes of their own, which are given apart, and only where they were calculated and lie over 2% above the bands. The point group is that of the atoms within about 3 Å of the defect, to 0.05 Å. Modes that it makes degenerate are given as one, at their mean, since the cell's shape and its k-points can split them, and can lower the point group too. Wavenumbers are harmonic unless they're called anharmonic, and are for each element's commonest isotope. Whether a mode shows in infrared absorption or Raman scattering isn't calculated. A light atom's force constants and own wavenumbers are with every other atom held, along its three principal axes, and aren't lines of a spectrum. Its quartiles are those of the wavenumbers among which its kinetic energy along that axis is shared once all atoms move. Inside the host's bands these are rough, since they rest mostly on the perfect crystal's force constants, and are no sharp lines. A small v is a vacancy.", "notes": ["In the search this charge was stable over less than 0.15 eV of Fermi levels in HSE06, so it may not occur in equilibrium."], "structure_in_r²SCAN": {"shape": "One C lies 0.58 Å from a 4-fold site of O, with 1 C at 1.48 Å, 4 Hf at 2.12 to 2.35 Å and 1 O at 2.68 Å. One C lies 0.54 Å from a 3-fold site of O, with 1 C at 1.48 Å, 3 Hf at 2.15 to 2.24 Å and 1 O at 2.72 Å. Those two atoms are 1.48 Å apart.", "point_group": "C1", "atoms_Å": {"C#1": "0.000 0.000 0.000", "C#2": "-1.225 -0.484 -0.664", "Hf#3": "-1.093 -1.154 1.401", "Hf#4": "-0.535 1.282 -1.668", "Hf#5": "-3.245 -1.403 -0.961", "Hf#6": "1.508 -1.472 -1.009", "Hf#7": "1.103 1.444 1.489"}, "largest_force_left_eV/Å": 0.007}, "electrons_in_r²SCAN": {"net_spin_μB": 1, "moments_in_the_atoms'_spheres_μB": {"C#1": 0.1, "C#2": 0.22, "Hf#5": 0.06, "Hf#6": 0.09, "Hf#7": 0.07}, "least_gap_within_one_spin_at_the_k_point_eV": 1.72, "energies_of_other_net_spins_above_it_unrelaxed_eV": {"3 μB": 2.8}}, "top_of_the_host's_phonon_bands_in_r²SCAN": "820 cm⁻¹, from the force constants of a perfect cell of 144 sites. Those lack the long-range field of the longest longitudinal optical waves, which may lie higher, or in a gap. Without that field a gap among the optical bands can also close, and a mode in it then isn't listed.", "local_modes": [{"r²SCAN_wavenumber_cm⁻¹": 1074, "degeneracy": 1, "lies": "31% above the host's phonon bands", "motion": "It mainly stretches C#1–C#2.", "shares_of_its_kinetic_energy": {"C#2": 0.54, "C#1": 0.46}, "moves_for_a_longest_of_1": {"C#1": "0.72 0.38 0.43", "C#2": "-0.82 -0.41 -0.39"}, "changes_of_bonds_with_those_moves": {"C#1–C#2": 1.91, "C#2–Hf#4": 0.43, "C#2–Hf#3": 0.3, "C#2–Hf#5": -0.97, "C#1–Hf#3": 0.3, "C#1–Hf#4": 0.29, "C#1–Hf#7": -0.84}, "isotopes_in_r²SCAN": [{"change": "¹³C in place of ¹²C at C#2 and C#1", "wavenumber_cm⁻¹": 1032, "shift_cm⁻¹": -42.1}], "by_method_cm⁻¹": {"r²SCAN": 1074, "HSE06": 1110, "PBEsol": 1097, "RPBE": 1082}, "methods'_range_as_%_of_their_mean": 3.3}], "light_atoms_in_r²SCAN": [{"atom": "C#2", "neighbours_Å": {"C#1": 1.475, "Hf#4": 2.145, "Hf#3": 2.175, "Hf#5": 2.238}, "principal_axes": [{"axis": "0.81 0.52 0.26", "force_constant_eV/Å²": 31.8, "own_wavenumber_cm⁻¹": 849, "quartiles_cm⁻¹": [440, 1070, 1070]}, {"axis": "-0.05 0.51 -0.86", "force_constant_eV/Å²": 24.8, "own_wavenumber_cm⁻¹": 749, "quartiles_cm⁻¹": [740, 770, 790]}, {"axis": "0.58 -0.69 -0.44", "force_constant_eV/Å²": 6.51, "own_wavenumber_cm⁻¹": 384, "quartiles_cm⁻¹": [320, 360, 440]}]}, {"atom": "C#1", "neighbours_Å": {"C#2": 1.475, "Hf#3": 2.118, "Hf#4": 2.17, "Hf#6": 2.337, "Hf#7": 2.349}, "principal_axes": [{"axis": "0.80 0.58 0.15", "force_constant_eV/Å²": 28.5, "own_wavenumber_cm⁻¹": 803, "quartiles_cm⁻¹": [440, 780, 1070]}, {"axis": "-0.09 0.37 -0.92", "force_constant_eV/Å²": 25.5, "own_wavenumber_cm⁻¹": 760, "quartiles_cm⁻¹": [750, 770, 830]}, {"axis": "0.60 -0.72 -0.35", "force_constant_eV/Å²": 11.9, "own_wavenumber_cm⁻¹": 520, "quartiles_cm⁻¹": [440, 520, 570]}]}], "bonds_by_method_Å": {"C#1–C#2": {"r²SCAN": 1.475, "HSE06": 1.471, "PBEsol": 1.466, "RPBE": 1.477}}, "host_crystal": {"primitive_cell_Å": ["5.1136 0.0000 -0.0068", "0.0000 5.1816 0.0000", "-0.8647 0.0000 5.2237"], "supercell_matrices": {"96 sites": [[0, 0, -2], [2, 0, 1], [-1, -2, 0]]}}, "run_times": ["r²SCAN relaxation, force constants and local modes, in VASP, in the small cell (96 atoms): 2,389 s on 32 vCPUs (Intel Xeon).", "HSE06 relaxation and displacements, in VASP, in the small cell (96 atoms): 7,938 s on 32 vCPUs (AMD EPYC).", "PBEsol relaxation and displacements, in VASP, in the small cell (96 atoms): 1,032 s on 32 vCPUs (AMD EPYC).", "RPBE relaxation and displacements, in VASP, in the small cell (96 atoms): 1,443 s on 32 vCPUs (AMD EPYC).", "r²SCAN single point at another spin, in VASP, in the small cell (96 atoms): 179 s on 32 vCPUs (Intel Xeon)."]}